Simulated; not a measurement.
{"film": "amorphous In–Ga–Zn oxide (In:Ga:Zn = 4:2:3)", "defect": "one added F", "series": "Added F atoms in amorphous In–Ga–Zn oxide (In:Ga:Zn = 4:2:3), from site to site", "method": "Plane-wave PAW DFT in our DFT code, at the one k-point (¼, ¼, ¼) and at the film's own fixed lattice. r²SCAN found the structures, with the middle of a smooth cutoff at 330 eV in the searches and then at 540 eV. HSE06, DD-PBE0 and HISS are single points at those structures, at 510 eV. DD-PBE0 has 1/ε∞ = 0.267 of exact exchange, by the film's calculated ε∞, and HISS is a double range-separated hybrid. An even number of electrons was relaxed without spin, and then tested for a lower magnetic state in r²SCAN, but not in the hybrids. \"HSE06, relaxed\" is no single point, but has each structure converged again in HSE06. At each charge DFT relaxed starting structures about the site. Where a first round of those gave a form of the wanted sort, with an even number of electrons, a learned potential proposed more. The lowest form of that sort was taken, which needn't be the lowest in the cell. Where hops were searched, it then settled, step by step, into any lower minimum that it reaches with its charge kept, either over less than 0.2 eV or, if that minimum is no hop away, by a way no higher than its lowest hop. The film wasn't annealed about it. Only the ion F⁻ was searched, between the film's atoms or in the place of an O that it pushes out. The first starts lay within about 3.5 Å of the chosen O, and were followed wherever they relaxed to. A hop moves the defect by over 1.5 Å, or changes which anions are bonded to each other. It keeps its charge all the way, and in r²SCAN has a barrier back of at least 0.15 eV. Ways on which the charge leaves for a band weren't aimed at, and don't count. A move of under 2.5 Å counts only if the ion both loses a metal and gains one. Changing places with an O was hardly searched. A hop may only cross the void that it's in, and leaving that can take several times as much, so the lowest doesn't show how mobile it is. A hop's barrier is r²SCAN's highest saddle over the start, with no zero-point energy or correction for images. Where it has several, those within 0.1 eV of that one were tested too, and some lower ones, as where its prefactor is large. Its rate adds the waiting time over any of them that lengthens the wait by a quarter or more in some method. An untested one may still be the slowest. A rate is along that one way, and counts no time in any minimum but the start. A hop's end may fall further. A single hop may be undone, so these aren't the activation energies of diffusion. Climbing-image nudged elastic bands (NEBs) ran towards the likeliest neighbouring minima. A saddle was sought at each hump, and any that converged was relaxed down both sides, until saddles, or NEBs with no hump, joined the two ends, or a few rounds had run. The lowest hops found are given, with each sort of end in turn. Rates are from harmonic transition-state theory with quantum modes and no thermal expansion, times Skodje and Truhlar's tunnelling factor for a parabolic barrier. A prefactor is one saddle's rate divided by exp(−barrier/kT), so it includes the zero-point energy, which the barrier leaves out. Every method's rate has r²SCAN's prefactor, in which any other mode within 15 cm⁻¹ of zero counts as 15. The modes are the whole cell's, at the lower cutoff. Structures and charges are r²SCAN's. A way that was still unjoined after a few rounds of NEBs was dropped, unless those put it under every joined hop, in which case more were run. In, Ga and Zn count as bonded to O, F or N within 2.65, 2.35 and 2.5 Å, and to Cl within 0.35 more. Two anions are bonded within 2.1 Å, or 2.3 with Cl. A metal's count of O leaves out an added O₂. Its bond to O is broken or made if it passes that length by 0.15 Å on both sides.", "film's_making": "The film is modelled by 6 cubic, periodic and stoichiometric cells of 168 atoms, with no surface and no hydrogen of their own. A learned potential cooled each from a melt, at 10 K/ps from 1,900 to 700 K, at no pressure. 2 more of this film's cells were dropped for beginning to crystallise. r²SCAN relaxed the cells to zero pressure, though a cube keeps a shear stress of about 1 GPa, and aged them: it put a vacancy (neutral, and +2) or a proton at each O, or a hydride beside each metal atom, relaxed, undid that and relaxed again, and kept any form that was over 0.04 eV lower with no O–O or metal–metal bond. A wider search can still find lower ones. A sputtered or ALD film isn't made so, and its structure may differ.", "known_errors": "At 14 sites of seven such defects in two compositions, r²SCAN's search was repeated with about twice the starts and paths. Two, of F and Cl in an O's place, found lower starts and hadn't ended. Of the others' 14 lowest barriers, eight stayed within 0.05 eV, and six fell, by 3 to 23%, so a lower hop is often missed. Converged again in cells four times as large, in r²SCAN at the lower cutoff, 13 barriers moved by 0.06 eV (root mean square; 4% of their mean), and one of them by about 20%. Another, which moves 26 atoms, didn't converge there. At the same structures, 94 r²SCAN barriers, none of them O₂'s, differed in VASP by 0.05 eV (root mean square; 4% of their mean), and the oxide ion's by 9%. Against the RPA at the same structures, 131 barriers of F, Cl, N₂ and the oxide ion differed by 8% in r²SCAN, 4% in HSE06, 5% in DD-PBE0 and 14% in HISS (root mean squares, over their mean of 1.3 eV). These defects' prefactors weren't tested, and nor was the harmonic approximation.", "lab_check": "We know of no measured barrier or rate that is surely this defect's, so these values are unchecked.", "cell": {"atoms": "In32 Ga16 Zn24 O96", "side_Å": 13.03, "film's_density_g/cm³": 6.04}, "site": "cell 6, site 86, an O that was chosen at random, apart from its cell's others", "charges": [{"charge": "−1", "start": {"it_is": "a fluoride ion", "its_anions": [{"atom": "F", "its_metals_(and_how_many_O_each_has)": "In at 2.25 Å (5 O), In at 2.28 Å (4 O), Zn at 2.29 Å (4 O)", "Bader_charge_e": -0.81}]}, "search": "21 relaxations at neighbouring places, 41 NEBs and 35 saddles, some of which may be the same", "hops": [{"hop": "F moves to another place", "its_move_Å": 4.37, "its_metals": {"kept": "none", "lost": "In2Zn", "gained": "GaZn"}, "saddles_on_the_way": 2, "film's_change": {"furthest_move": "F by 4.37 Å", "move_over_0.5_Å": "1 F, 8 O and 2 Zn", "bonds_broken": "2 In–O and 5 Zn–O", "bonds_made": "4 In–O, 1 Ga–O and 4 Zn–O"}, "saddle": {"its_unstable_mode_moves_most": "F", "its_anions": [{"atom": "F", "its_metals_(and_how_many_O_each_has)": "Ga at 1.91 Å (4 O), Zn at 1.99 Å (3 O), In at 2.65 Å (5 O)", "Bader_charge_e": -0.8}], "atoms_within_3.5_Å_of_the_moving_F_xyz": "F 0.00 0.00 0.00; Ga -0.21 -0.91 1.67; Zn 0.92 1.07 -1.40; O -0.59 1.03 2.06; O 0.61 -2.29 0.57; O -0.03 -0.23 -2.43; Zn -0.31 2.46 0.80; In 0.05 -2.19 -1.48; O -0.59 2.31 -1.22; In -1.92 1.05 -2.33; O -1.87 -1.64 2.12"}, "end": {"it_is": "a fluoride ion", "its_anions": [{"atom": "F", "its_metals_(and_how_many_O_each_has)": "Zn at 1.95 Å (3 O), Ga at 2.11 Å (4 O)", "Bader_charge_e": -0.8}]}, "end_over_the_start_eV": {"r²SCAN": 0.39, "HSE06": 0.36, "DD-PBE0": 0.33, "HISS": 0.19, "HSE06, relaxed": 0.38}, "barrier_eV": {"r²SCAN": 1.35, "HSE06": 1.41, "DD-PBE0": 1.4, "HISS": 1.37, "HSE06, relaxed": 1.42}, "barrier's_range_across_methods": {"eV": 0.07, "percent_of_their_mean": 5}, "notes": ["It has no rates, as the start or the saddle has another imaginary mode, or the saddle none."]}, {"hop": "F moves to another place", "its_move_Å": 4.74, "its_metals": {"kept": "none", "lost": "In2Zn", "gained": "In2"}, "saddles_on_the_way": 2, "film's_change": {"furthest_move": "F by 4.74 Å", "move_over_0.5_Å": "1 F, 2 Zn, 4 O and 1 In", "bonds_broken": "2 In–O and 4 Zn–O", "bonds_made": "1 In–O and 2 Zn–O"}, "saddle": {"its_unstable_mode_moves_most": "F", "its_anions": [{"atom": "F", "its_metals_(and_how_many_O_each_has)": "Zn at 2.01 Å (4 O), In at 2.08 Å (4 O), Ga at 2.35 Å (4 O)", "Bader_charge_e": -0.8}], "atoms_within_3.5_Å_of_the_moving_F_xyz": "F 0.00 0.00 0.00; Zn -1.71 -0.62 0.85; In 1.64 -0.15 -1.27; Ga 0.91 1.16 1.83; O -0.68 0.33 2.38; O 2.19 1.17 0.44; O -1.68 -1.69 -0.95; Ga -0.37 -2.74 -0.21; O -1.82 1.40 -1.82; O 1.45 -2.68 -0.39; O 0.42 -0.66 -2.98; O 1.34 1.77 -2.21; O -1.07 -2.53 1.53; O 1.61 -1.31 2.49; In -1.68 -0.57 -2.78", "imaginary_wavenumber_cm⁻¹": 62}, "end": {"it_is": "a fluoride ion", "its_anions": [{"atom": "F", "its_metals_(and_how_many_O_each_has)": "In at 2.18 Å (5 O), In at 2.18 Å (5 O)", "Bader_charge_e": -0.81}]}, "end_over_the_start_eV": {"r²SCAN": 0.65, "HSE06": 0.64, "DD-PBE0": 0.61, "HISS": 0.49, "HSE06, relaxed": 0.64}, "barrier_eV": {"r²SCAN": 1.37, "HSE06": 1.36, "DD-PBE0": 1.35, "HISS": 1.3, "HSE06, relaxed": 1.36}, "barrier's_range_across_methods": {"eV": 0.08, "percent_of_their_mean": 6}, "zero-point_change_eV": 0.03, "rates": {"100 °C": {"prefactor_THz": 0.81, "log10_of_the_rate_per_second": {"r²SCAN": -6.6, "HSE06": -6.4, "DD-PBE0": -6.3, "HISS": -5.6, "HSE06, relaxed": -6.4}, "range_in_decades": 1.0}, "250 °C": {"prefactor_THz": 0.96, "log10_of_the_rate_per_second": {"r²SCAN": -1.2, "HSE06": -1.1, "DD-PBE0": -1.0, "HISS": -0.5, "HSE06, relaxed": -1.1}, "range_in_decades": 0.7}, "400 °C": {"prefactor_THz": 1.0, "log10_of_the_rate_per_second": {"r²SCAN": 1.7, "HSE06": 1.8, "DD-PBE0": 1.9, "HISS": 2.3, "HSE06, relaxed": 1.8}, "range_in_decades": 0.6}}}], "barriers_of_the_other_hops_that_were_found,_in_r²SCAN_at_the_lower_cutoff_eV": [1.39, 1.45, 1.64, 1.77, 2.5], "notes": ["r²SCAN's search also met a minimum 0.33 eV under the start, with the defect 6.4 Å away and 4 of the atoms moved by over 0.5 Å."]}], "note_on_the_runs": "A run of rough relaxations has up to four, with the time of all and the steps of the longest.", "run_times": ["rough r²SCAN relaxations of a search, in our DFT code, 6 runs (169 atoms): 457 to 2,375 s each on 4 vCPUs (AMD EPYC, AMD EPYC 9755, Intel Xeon).", "rough r²SCAN bands, with their saddles and descents, in our DFT code, 41 runs (169 atoms): 173 to 6,002 s each on 4 vCPUs (AMD EPYC, AMD EPYC 9755, Intel Xeon).", "r²SCAN saddle search and single point, in our DFT code, 2 runs (169 atoms): 220 to 221 s each on 8 vCPUs (AMD EPYC).", "single points in HSE06, DD-PBE0, HISS, with the search for lower states, in our DFT code, 4 runs (169 atoms): 41 to 50 s each on one H100.", "HSE06 saddle search and single point, in our DFT code, 2 runs (169 atoms): 29 to 31 s each on one H100.", "r²SCAN relaxation and single point, in our DFT code, 2 runs (169 atoms): 181 to 253 s each on 8 vCPUs (AMD EPYC).", "HSE06 relaxation and single point, in our DFT code, 2 runs (169 atoms): 23 s each on one H100.", "the whole cell's rough r²SCAN force constants, by finite differences, in our DFT code, 3 runs (169 atoms): 199 to 236 s each on one H100."]}